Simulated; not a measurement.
{"formula": "Ta6NiRh", "space_group": "Pm-3", "property": "orbital make-up of the electronic states", "method": {"name": "r²SCAN, with Löwdin's projections of the states", "program": "our DFT code", "known_error": "In our tests on 61 crystals, our DFT code and VASP agreed within 0.05 eV on a centre and 1 point on a share nine times in ten, but another choice of orbitals often changes a share by 10 to 60% of itself, and typically moves a centre by 0.1 eV, or by 0.3 for an early metal's d and 0.7 for a metal's p."}, "notes": ["Our DFT code projects the states on free atoms' orbitals, made orthogonal by Löwdin's method, and our own script averages over energy, so counts and shares are approximate.", "A shell's centre is the mean energy of the middle 80% of its filled states, over all its element's atoms, and its marks are the means around their 10% and 90% points. Its count includes its share of the bonds, so a formally empty shell has one too.", "Energies are from the Fermi level, and states are counted down to −12 eV, or −17 for Ta 5d. A shell may have gaps between its marks, so its centre is a mean and needn't be a level. Weight in a distant band can pull a mark far out, and the centre too.", "Densities of states are of both spins, and are converged to about 5%, except beside narrow peaks and in dips. Those at the Fermi level are averaged over about 0.1 eV, so beside a steep edge they take in its tail.", "The rest of the states lies in shells that aren't named, such as most elements' outer s, or in no orbital, as between the atoms. Most metals' empty p shells aren't projected on, so their neighbours' counts and shares take in part of that weight.", "These states are calculated without spin–orbit coupling, which would split Ta 5d."], "structure": {"cell": {"a": 5.102}, "sites": [["Ta", "6f", 0.2495, 0, 0.5], ["Ni", "1a", 0, 0, 0], ["Rh", "1b", 0.5, 0.5, 0.5]], "relaxed_in": "r²SCAN", "starting_structure": "a guess, made by putting other elements into a structure that a learned potential had relaxed, and scaling its cell"}, "values": {"filled_shells": {"Ta 5d": {"electrons_per_atom": 4.0, "centre_eV": -2.41, "lower_mark_eV": -4.7, "upper_mark_eV": -0.7}, "Ni 3d": {"electrons_per_atom": 8.7, "centre_eV": -2.28, "lower_mark_eV": -3.2, "upper_mark_eV": -1.0}, "Rh 4d": {"electrons_per_atom": 8.1, "centre_eV": -3.47, "lower_mark_eV": -4.8, "upper_mark_eV": -1.6}}, "states_at_the_fermi_level_per_eV_per_atom": 0.6, "mean_states_per_eV_per_atom_in_ranges_from_the_fermi_level": {"−1.5 to 0 eV": 0.87, "−0.3 to 0 eV": 0.6, "0 to 0.3 eV": 0.58, "0 to 1.5 eV": 0.87}, "shares_at_the_fermi_level_percent": {"Ta 5d": 66, "Ni 3d": 21, "Rh 4d": 7, "the rest": 7}, "states_at_the_fermi_level_per_eV_per_atom_of_its_element": {"Ta 5d": 0.52, "Ni 3d": 1.01, "Rh 4d": 0.32}}, "ground_state": {"method": "r²SCAN", "program": "our DFT code", "energy_above_hull_meV_per_atom": 59, "magnetic_order": "none"}, "notes_on_the_results": {"notes": ["Within 1.5 eV of the Fermi level the density of states, per eV and atom and averaged over about 0.1 eV, is highest (1.48) at the lower end of that range. Within 1.5 eV of the Fermi level it is lowest (0.38) at the upper end of that range."]}, "run_times": {"this_property": ["Our DFT code, r²SCAN single point with density of states (8 atoms, 7×7×7 k-mesh, 13×13×13 k-mesh for the density of states): 23 s on 4 vCPUs (AMD EPYC)."]}}